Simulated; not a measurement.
{"formula": "Ba3Gd(BO3)3", "space_group": "R-3", "property": "orbital make-up of the electronic states", "method": {"name": "r²SCAN, with Löwdin's projections of the states", "program": "our DFT code", "known_error": "In our tests on 61 crystals, our DFT code and VASP agreed within 0.05 eV on a centre and 1 point on a share nine times in ten, but another choice of orbitals often changes a share by 10 to 60% of itself, and typically moves a centre by 0.1 eV, or by 0.3 for an early metal's d and 0.7 for a metal's p."}, "notes": ["Our DFT code projects the states on free atoms' orbitals, made orthogonal by Löwdin's method, and our own script averages over energy, so counts and shares are approximate.", "A shell's centre is the mean energy of the middle 80% of its filled states, over all its element's atoms, and its marks are the means around their 10% and 90% points. Its count includes its share of the bonds, so a formally empty shell has one too.", "What a shell has below the lowest energy that is counted, as in the 2s bands of N, O and F, is left out, so its count can be short.", "r²SCAN puts Gd's filled 4f states about 3 eV too high, and its empty ones too low.", "Energies are from the valence-band top, and states are counted down to −12 eV, or −17 for Ba 5p. A shell may have gaps between its marks, so its centre is a mean and needn't be a level. Weight in a distant band can pull a mark far out, and the centre too.", "The shares of the highest filled and the lowest empty state are means over any states that are degenerate with them. Those within 0.3 eV can differ, since a flatter band nearby can outweigh that state.", "The rest of the states lies in shells that aren't named, such as most elements' outer s, or in no orbital, as between the atoms. Most metals' empty p shells aren't projected on, so their neighbours' counts and shares take in part of that weight.", "The empty d shell of Ba is projected on for the shares, and not for the counts.", "The d shells of Ba and Gd are wide enough to take in part of the neighbours' states, so their weight in the filled states can be too high.", "These states are calculated without spin–orbit coupling, which would split Ba 5p and Gd 4f.", "The remaining notes are on the crystal's structure and ground state.", "The gap in r²SCAN is typically 20 to 30% too narrow, by our tests.", "r²SCAN can choose the wrong magnetic order, or give one to a crystal that really has none."], "caution": "The crystal's structure or ground state is in some doubt; see the notes after the results.", "structure": {"cell": {"a": 12.946, "c": 9.634}, "sites": [["Ba", "18f", 0.0403, 0.4679, 0.3092], ["Gd", "3a", 0, 0, 0], ["Gd", "3b", 0, 0, 0.5], ["B", "18f", 0.0576, 0.1956, 0.2361], ["O", "18f", 0.0067, 0.2591, 0.1875], ["O", "18f", 0.0409, 0.8815, 0.1475], ["O", "18f", 0.0532, 0.1694, 0.3766]], "relaxed_in": "r²SCAN", "starting_structure": "a guess, made by putting other elements into another crystal's structure, and relaxing or resizing it with learned potentials"}, "values": {"filled_shells": {"Ba 5p": {"electrons_per_atom": 5.9, "centre_eV": -10.62, "lower_mark_eV": -10.9, "upper_mark_eV": -9.5}, "Gd 5d": {"electrons_per_atom": 1.2, "centre_eV": -3.26, "lower_mark_eV": -6.3, "upper_mark_eV": -1.1}, "Gd 4f": {"electrons_per_atom": 7.1, "centre_eV": -2.42, "lower_mark_eV": -2.7, "upper_mark_eV": -1.7}, "B 2p": {"electrons_per_atom": 1.1, "centre_eV": -3.98, "lower_mark_eV": -5.4, "upper_mark_eV": -3.1}, "O 2p": {"electrons_per_atom": 5.1, "centre_eV": -2.36, "lower_mark_eV": -5.1, "upper_mark_eV": -0.5}}, "shares_within_0.3_eV_of_the_valence_band_top_percent": {"O 2p": 93, "Ba 5d": 3, "Gd 4f": 1, "Gd 5d": 1, "the rest": 2}, "shares_within_0.3_eV_of_the_conduction_band_bottom_percent": {"Gd 4f": 96, "Ba 5d": 1, "O 2p": 1, "B 2p": 1, "the rest": 1}, "shares_of_the_highest_filled_state_percent": {"O 2p": 94, "Gd 4f": 2, "Ba 5d": 1, "the rest": 2}, "shares_of_the_lowest_empty_state_percent": {"Gd 4f": 99, "the rest": 1}, "other_spins_edge_below_the_valence_band_top_eV": 0.06, "other_spins_edge_above_the_conduction_band_bottom_eV": 0.7, "top_and_bottom_have_opposite_spins": true}, "ground_state": {"method": "r²SCAN", "program": "our DFT code", "energy_above_hull_meV_per_atom": 0, "magnetic_order": "ferromagnetic", "kind_of_order_is_decided_in_this_method": false}, "notes_on_the_results": {"notes": ["The highest energy at which Ba 5p holds most of the states is −10.37 eV, and the next band begins 4.35 eV above that.", "The remaining notes are on the crystal's structure and ground state.", "The magnetic order is undecided, since the lowest states are too close to rank with confidence."]}, "run_times": {"this_property": ["Our DFT code, r²SCAN single point with density of states, 2 runs (32 atoms, 4×4×4 k-mesh, 8×8×8 k-mesh for the density of states, spin-polarised): 2.3 to 4.1 min each on 16 vCPUs (Intel Xeon).", "Of these, the runs added for the analysis of the shells (methods run: r²SCAN) used 66 vCPU-minutes.", "Of these, the runs added for the analysis of the band edges (methods run: r²SCAN) used 36 vCPU-minutes.", "A calculation may also rest on runs that weren't added for it."]}}